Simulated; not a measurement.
{"material": "Ibam Ba₂ZnAs₂(010) on Fm-3m MgO(100)", "family": "junctions of semiconductors and insulators", "design": {"substrate": "MgO", "film": "Ba2ZnAs2", "fit": 1}, "method": "One abrupt interface between two stoichiometric slabs in vacuum, at 0 K, with the film strained to the substrate. Indices are on the axes of each space group's standard setting. Each crystal was relaxed beforehand in r²SCAN+rVV10 in VASP. The learned potential PET-MAD ranked its faces and endings, and with D3 chose the arrangement, and but for magnetic metals and some other magnets set the film's thinning and inner displacements and each slab's far face, which DFT holds as they are. r²SCAN+rVV10 in our DFT code (PAW, 480 eV, dipole correction) relaxed up to 6 Å on each side of the interface, and the same atoms of each slab alone, for up to three pairs of endings. The values are those of the pair with the highest work of separation less the cost of its two cuts, which is the potential's less what the bare slabs gain in DFT. Band edges are those of the unstrained bulk crystals in HSE06, plus any spin–orbit shift from r²SCAN in VASP, lined up by the atoms' potentials in each slab's middle, and followed to the interface along any field there.", "check_against_measurements": {"summary": "The valence offsets were compared with published measurements on 103 pairs, whatever face was measured, and the conduction offsets on 40, many of them derived from measured gaps. They were 0.91 and 0.93 eV off (root mean square). Half of the valence offsets were within 0.38 eV, but 19 missed by over 1 eV, and the worst by 3.9 eV. Sorted afterwards, those with a face that is said to be made neutral by a partly filled plane, or with a warning of a field, did no better than predicting no change, and those with a gap of over 6 eV were about 1.2 eV off. The work and the dipole are unchecked. About a fifth of the library was added after this comparison: most of its magnets, ordered alloys and semimetals, every crystal of over 24 atoms, and those with Pr, Nd or a noble gas.", "properties": {"valence offset": {"bar": "missed, with a mean error in a change of 0.92 eV, against a bar of 0.35 and 1.76 for predicting no change", "least_change_taken_as_resolved": "0.95 eV"}, "conduction offset": {"bar": "missed, with a mean error in a change of 0.70 eV, against a bar of 0.35 and 1.42 for predicting no change", "least_change_taken_as_resolved": "0.95 eV"}}}, "known_limit": "Our DFT code often warns that a k-mesh, which is shifted off Γ, lacks the crystal's symmetry. For 107 bulk crystals with that warning, the HSE06 gaps were within 0.1 eV of VASP's. Its effect on the slabs is untested.", "warnings": ["Nothing tests how far the two crystals would react in time, or whether this interface could be grown. Other faces, endings or oxygen contents can give very different values."], "substrate": {"formula": "MgO", "space_group": "Fm-3m", "lattice_lengths_A": [4.185, 4.185, 4.185], "face": "(100)", "cells_in_the_ending": 1, "outer_planes_before_relaxing": "MgO, MgO at 2.1 Å", "on_the_relaxed_bare_face": "each element's outermost atom lies at a depth of 0.0 Å for O and 0.0 Å for Mg", "hse06_gap_eV": 6.69, "r2scan_rvv10_gap_without_spin_orbit_coupling_eV": 5.78, "spin_orbit_coupling_included": false, "bare_ionisation_energy_eV": 6.3, "bare_electron_affinity_eV": -0.39}, "film": {"formula": "Ba2ZnAs2", "space_group": "Ibam", "lattice_lengths_A": [6.881, 13.437, 6.543], "face": "(010)", "cells_in_the_ending": 1, "outer_planes_before_relaxing": "Ba₂, As₂ at 0.4 Å, Zn₂ at 1.9 Å", "on_the_relaxed_bare_face": "each element's outermost atom lies at a depth of 0.0 Å for Ba, 0.5 Å for As and 1.9 Å for Zn", "note": "The lattice lengths are the unstrained crystal's, and the bare levels the strained film's.", "hse06_gap_eV": 1.12, "r2scan_rvv10_gap_without_spin_orbit_coupling_eV": 0.87, "spin_orbit_coupling_included": true, "bare_ionisation_energy_eV": 2.85, "bare_electron_affinity_eV": 1.73}, "fit": "1 cell of Ba₂ZnAs₂(010) on 5 of MgO(100), with [100] along [01-3], in 43.8 Å² and 130 atoms; the film is strained by +1.1% and −3.8% in the plane and +1.3% along its normal", "values": {"valence_offset_eV": 3.36, "conduction_offset_eV": -2.21, "work_of_separation_J_per_m2": 0.49, "shortest_distance_across_A": 2.98, "interface_dipole_eV": -0.08, "alignment": "straddling (type I), with the lower conduction edge in Ba₂ZnAs₂ and the higher valence edge in Ba₂ZnAs₂"}, "standard_errors": {}, "definitions": {"valence_offset_eV": "The film's valence edge less the substrate's.", "conduction_offset_eV": "The film's conduction edge less the substrate's.", "work_of_separation_J_per_m2": "The energy to part the interface into two relaxed slabs, with the film still strained.", "shortest_distance_across_A": "The shortest distance between an atom of the substrate and one of the film.", "interface_dipole_eV": "How far joining raises the film's levels against the substrate's, from where a common vacuum level puts them."}, "search": ["the learned potential PET-MAD, with D3's dispersion, relaxed 32 placings, and has a work of separation of 0.50 J/m² for this one", "MgO ends, before relaxing and in one cell of its face, in MgO, MgO at 2.1 Å", "Ba₂ZnAs₂ ends, before relaxing and in one cell of its face, in Ba₂, As₂ at 0.4 Å, Zn₂ at 1.9 Å"], "other_endings": [], "bonding": "shortest distance across 2.98 Å (Ba–O, the film's atom first); contacts within 1.17 times their covalent radii and 0.7 Å of both atoms' shortest: Ba–O 4.6 per nm² at 2.98–3.01 Å, Ba–Mg 9.1 per nm² at 3.23–3.66 Å", "structure": {"cell_A": [[2.959, 5.918, 0.0], [-5.918, 2.959, 0.0], [0.0, 0.0, 57.6]], "symbols": "Mg O Mg O Mg O Mg O Mg O Mg O Mg O Mg O Mg O Mg O Mg O Mg O Mg O Mg O Mg O Mg O Mg O Mg O Mg O Mg O Mg O Mg O Mg O Mg O Mg O Mg O Mg O Mg O Mg O Mg O Mg O Mg O Mg O Mg O Mg O Mg O Mg O Mg O Mg O Mg O Mg O Mg O Mg O Mg O Mg O Ba Ba As As Zn Zn As As Ba Ba Ba Ba As As Zn Zn As As Ba Ba Ba Ba As As Zn Zn As As Ba Ba Ba Ba As As Zn Zn As As Ba Ba", "substrate_atoms": 90, "positions_from_the_learned_potential_A": [[-2.96, 2.96, 6.95], [-1.48, 4.44, 6.93], [-1.48, 4.44, 9.04], [-2.96, 2.96, 9.05], [-0.0, 5.92, 11.13], [-1.48, 4.44, 11.15], [-1.48, 4.44, 13.23], [-2.96, 5.92, 13.23], [-2.96, 2.96, 15.32], [-1.48, 4.44, 15.32], [-1.48, 4.44, 17.42], [-0.0, 2.96, 17.42], [-2.96, 2.96, 19.51], [-1.48, 4.44, 19.5], [-1.48, 4.44, 21.61], [-2.96, 2.97, 21.57], [-2.91, 2.95, 23.57], [-1.48, 4.44, 23.7], [-2.96, 5.92, 6.95], [-1.48, 7.4, 6.93], [-1.48, 7.4, 9.04], [-2.96, 5.92, 9.05], [-2.96, 2.96, 11.13], [-1.48, 7.4, 11.15], [-1.48, 7.4, 13.23], [-2.96, 8.88, 13.23], [-2.96, 5.92, 15.32], [-1.48, 7.4, 15.32], [-1.48, 7.4, 17.42], [-0.0, 5.92, 17.42], [-2.96, 5.91, 19.52], [-1.48, 7.4, 19.5], [-1.5, 7.39, 21.59], [-2.96, 5.92, 21.61], [-2.92, 5.94, 24.0], [-1.45, 7.44, 23.68], [2.96, 5.92, 6.95], [-4.44, 4.44, 6.93], [-4.44, 4.44, 9.04], [2.96, 5.92, 9.05], [-2.96, 5.92, 11.13], [-4.44, 4.44, 11.15], [-4.44, 4.44, 13.23], [0.0, 2.96, 13.23], [0.0, 0.0, 15.32], [-4.44, 4.44, 15.32], [-4.44, 4.44, 17.42], [-2.96, 2.96, 17.42], [-5.92, 2.96, 19.51], [-4.44, 4.44, 19.5], [-4.43, 4.48, 21.64], [-5.92, 2.96, 21.59], [-2.96, 8.87, 23.63], [-4.42, 4.39, 23.83], [-0.0, 2.96, 6.95], [1.48, 4.44, 6.93], [1.48, 4.44, 9.04], [-0.0, 2.96, 9.05], [2.96, 5.92, 11.13], [1.48, 4.44, 11.15], [1.48, 4.44, 13.23], [0.0, 5.92, 13.23], [0.0, 2.96, 15.32], [1.48, 4.44, 15.32], [1.48, 4.44, 17.42], [-2.96, 5.92, 17.42], [0.01, 2.96, 19.52], [1.48, 4.44, 19.5], [1.48, 4.4, 21.64], [0.01, 2.96, 21.61], [-0.03, 2.94, 24.0], [1.46, 4.48, 23.82], [-0.0, 5.92, 6.95], [-1.48, 1.48, 6.93], [-1.48, 1.48, 9.04], [-0.0, 5.92, 9.05], [-0.0, 2.96, 11.13], [-1.48, 1.48, 11.15], [-1.48, 1.48, 13.23], [-2.96, 2.96, 13.23], [0.0, 5.92, 15.32], [-1.48, 1.48, 15.32], [-1.48, 1.48, 17.42], [2.96, 5.92, 17.42], [0.0, 5.91, 19.51], [-1.48, 1.48, 19.5], [-1.45, 1.49, 21.58], [0.0, 5.91, 21.57], [-0.04, 5.93, 23.57], [-1.5, 1.44, 23.68], [-0.64, 2.48, 50.67], [-2.36, 6.44, 50.67], [-3.85, 3.45, 50.19], [0.85, 5.47, 50.19], [-0.02, 0.02, 48.74], [-2.98, 1.5, 48.74], [-2.1, 6.95, 47.34], [-0.9, 1.96, 47.34], [0.56, 4.88, 46.85], [-3.56, 4.03, 46.85], [-2.08, 6.99, 43.91], [-0.92, 1.92, 43.91], [0.57, 4.92, 43.46], [-3.57, 3.99, 43.46], [-1.5, 4.45, 42.0], [1.46, 2.97, 42.0], [-0.62, 2.51, 40.55], [-2.39, 6.4, 40.54], [-3.88, 3.4, 40.09], [0.87, 5.51, 40.09], [-0.6, 2.55, 37.1], [-2.4, 6.36, 37.1], [-3.87, 3.44, 36.65], [0.86, 5.47, 36.65], [-0.02, 0.02, 35.19], [-2.98, 1.49, 35.2], [-2.1, 6.95, 33.74], [-0.91, 1.96, 33.74], [0.56, 4.88, 33.29], [-3.57, 4.03, 33.28], [-2.08, 6.97, 30.34], [-0.91, 1.93, 30.34], [0.58, 4.93, 29.86], [-3.58, 3.98, 29.86], [-1.5, 4.45, 28.41], [1.46, 2.98, 28.46], [-0.57, 2.54, 26.96], [-2.42, 6.36, 26.96], [-3.91, 3.42, 26.63], [0.91, 5.5, 26.64]], "relaxed_positions_A": [[-2.96, 2.96, 6.95], [-1.48, 4.44, 6.93], [-1.48, 4.44, 9.04], [-2.96, 2.96, 9.05], [-0.0, 5.92, 11.13], [-1.48, 4.44, 11.15], [-1.48, 4.44, 13.23], [-2.96, 5.92, 13.23], [-2.96, 2.96, 15.32], [-1.48, 4.44, 15.32], [-1.48, 4.44, 17.42], [0.0, 2.96, 17.42], [-2.96, 2.96, 19.51], [-1.48, 4.44, 19.51], [-1.48, 4.44, 21.62], [-2.96, 2.96, 21.58], [-2.91, 2.95, 23.58], [-1.48, 4.44, 23.72], [-2.96, 5.92, 6.95], [-1.48, 7.4, 6.93], [-1.48, 7.4, 9.04], [-2.96, 5.92, 9.05], [-2.96, 2.96, 11.13], [-1.48, 7.4, 11.15], [-1.48, 7.4, 13.23], [-2.96, 8.88, 13.23], [-2.96, 5.92, 15.32], [-1.48, 7.4, 15.32], [-1.48, 7.4, 17.42], [0.0, 5.92, 17.42], [-2.96, 5.92, 19.52], [-1.48, 7.4, 19.51], [-1.5, 7.39, 21.6], [-2.97, 5.92, 21.64], [-2.93, 5.94, 23.95], [-1.45, 7.44, 23.7], [2.96, 5.92, 6.95], [-4.44, 4.44, 6.93], [-4.44, 4.44, 9.04], [2.96, 5.92, 9.05], [-2.96, 5.92, 11.13], [-4.44, 4.44, 11.15], [-4.44, 4.44, 13.23], [0.0, 2.96, 13.23], [0.0, 0.0, 15.32], [-4.44, 4.44, 15.32], [-4.44, 4.44, 17.42], [-2.96, 2.96, 17.42], [-5.92, 2.96, 19.51], [-4.44, 4.44, 19.52], [-4.43, 4.47, 21.64], [-5.92, 2.96, 21.61], [-2.96, 8.88, 23.64], [-4.42, 4.4, 23.85], [-0.0, 2.96, 6.95], [1.48, 4.44, 6.93], [1.48, 4.44, 9.04], [-0.0, 2.96, 9.05], [2.96, 5.92, 11.13], [1.48, 4.44, 11.15], [1.48, 4.44, 13.23], [0.0, 5.92, 13.23], [0.0, 2.96, 15.32], [1.48, 4.44, 15.32], [1.48, 4.44, 17.42], [-2.96, 5.92, 17.42], [0.0, 2.96, 19.52], [1.48, 4.44, 19.52], [1.47, 4.4, 21.64], [0.01, 2.95, 21.64], [-0.04, 2.94, 23.95], [1.46, 4.48, 23.84], [-0.0, 5.92, 6.95], [-1.48, 1.48, 6.93], [-1.48, 1.48, 9.04], [-0.0, 5.92, 9.05], [-0.0, 2.96, 11.13], [-1.48, 1.48, 11.15], [-1.48, 1.48, 13.23], [-2.96, 2.96, 13.23], [0.0, 5.92, 15.32], [-1.48, 1.48, 15.32], [-1.48, 1.48, 17.42], [2.96, 5.92, 17.42], [0.0, 5.91, 19.51], [-1.48, 1.48, 19.51], [-1.46, 1.49, 21.6], [0.0, 5.91, 21.58], [-0.04, 5.93, 23.58], [-1.51, 1.44, 23.7], [-0.63, 2.48, 50.74], [-2.35, 6.44, 50.74], [-3.85, 3.45, 50.26], [0.86, 5.47, 50.26], [-0.01, 0.02, 48.81], [-2.97, 1.5, 48.81], [-2.1, 6.95, 47.41], [-0.89, 1.96, 47.41], [0.57, 4.88, 46.92], [-3.56, 4.03, 46.92], [-2.08, 6.99, 43.98], [-0.91, 1.92, 43.98], [0.58, 4.91, 43.53], [-3.57, 3.99, 43.53], [-1.49, 4.45, 42.07], [1.46, 2.97, 42.07], [-0.61, 2.51, 40.62], [-2.38, 6.4, 40.61], [-3.87, 3.4, 40.16], [0.88, 5.51, 40.16], [-0.6, 2.55, 37.17], [-2.39, 6.36, 37.17], [-3.86, 3.43, 36.72], [0.87, 5.47, 36.72], [-0.01, 0.01, 35.26], [-2.97, 1.49, 35.27], [-2.09, 6.95, 33.81], [-0.9, 1.96, 33.81], [0.57, 4.88, 33.36], [-3.56, 4.03, 33.36], [-2.08, 6.97, 30.38], [-0.91, 1.93, 30.38], [0.59, 4.93, 29.93], [-3.57, 3.98, 29.93], [-1.5, 4.45, 28.47], [1.47, 2.97, 28.5], [-0.59, 2.52, 27.03], [-2.39, 6.38, 27.03], [-3.9, 3.44, 26.63], [0.9, 5.46, 26.63]], "largest_force_eV_per_A": 0.031}, "run_times": ["structure search with the learned potential PET-MAD and D3 (130 atoms): 135 s on 16 vCPUs (Intel Xeon).", "r²SCAN+rVV10 potentials and edges of a bulk crystal in our DFT code, 2 runs (2 to 10 atoms): 6 to 11 s each on 16 vCPUs (AMD EPYC, Intel Xeon).", "HSE06 band edges of a bulk crystal in our DFT code, 2 runs (2 to 10 atoms): 4 to 13 s each on 16 vCPUs (AMD EPYC).", "r²SCAN+rVV10 relaxation of a slab in our DFT code, 3 runs (40 to 130 atoms): 96 to 663 s each on 16 vCPUs (AMD EPYC, Intel Xeon).", "r²SCAN+rVV10 single point of a slab in our DFT code, 3 runs (40 to 130 atoms): 39 to 505 s each on 16 vCPUs (AMD EPYC, Intel Xeon)."]}